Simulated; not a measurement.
{"formula": "YRhPtSi2", "space_group": "P4/nmm", "property": "orbital make-up of the electronic states", "method": {"name": "r²SCAN, with Löwdin's projections of the states", "program": "our DFT code", "known_error": "In our tests on 61 crystals, our DFT code and VASP agreed within 0.05 eV on a centre and 1 point on a share nine times in ten, but another choice of orbitals often changes a share by 10 to 60% of itself, and typically moves a centre by 0.1 eV, or by 0.3 for an early metal's d and 0.7 for a metal's p."}, "notes": ["Our DFT code projects the states on free atoms' orbitals, made orthogonal by Löwdin's method, and our own script averages over energy, so counts and shares are approximate.", "A shell's centre is the mean energy of the middle 80% of its filled states, over all its element's atoms, and its marks are the means around their 10% and 90% points. Its count includes its share of the bonds, so a formally empty shell has one too.", "Energies are from the Fermi level, and states are counted down to −12 eV, or −17 for Y 4d and Si 3p. A shell may have gaps between its marks, so its centre is a mean and needn't be a level. Weight in a distant band can pull a mark far out, and the centre too.", "Densities of states are of both spins, and are converged to about 5%, except beside narrow peaks and in dips. Those at the Fermi level are averaged over about 0.1 eV, so beside a steep edge they take in its tail.", "The rest of the states lies in shells that aren't named, such as most elements' outer s, or in no orbital, as between the atoms. Most metals' empty p shells aren't projected on, so their neighbours' counts and shares take in part of that weight.", "The d shell of Y is wide enough to take in part of the neighbours' states, so its weight in the filled states and at the Fermi level can be too high.", "These states are calculated without spin–orbit coupling, which would split Pt 5d."], "values": {"filled_shells": {"Y 4d": {"electrons_per_atom": 2.1, "centre_eV": -2.99, "lower_mark_eV": -8.1, "upper_mark_eV": -0.5}, "Rh 4d": {"electrons_per_atom": 8.4, "centre_eV": -3.36, "lower_mark_eV": -5.5, "upper_mark_eV": -1.7}, "Pt 5d": {"electrons_per_atom": 8.9, "centre_eV": -4.91, "lower_mark_eV": -7.0, "upper_mark_eV": -2.6}, "Si 3p": {"electrons_per_atom": 2.8, "centre_eV": -4.23, "lower_mark_eV": -7.5, "upper_mark_eV": -1.0}}, "states_at_the_fermi_level_per_eV_per_atom": 0.3, "mean_states_per_eV_per_atom_in_ranges_from_the_fermi_level": {"−1.5 to 0 eV": 0.41, "−0.3 to 0 eV": 0.27, "0 to 0.3 eV": 0.36, "0 to 1.5 eV": 0.4}, "shares_at_the_fermi_level_percent": {"Y 4d": 33, "Si 3p": 28, "Rh 4d": 19, "Pt 5d": 9, "the rest": 11}, "states_at_the_fermi_level_per_eV_per_atom_of_its_element": {"Y 4d": 0.49, "Rh 4d": 0.29, "Pt 5d": 0.13, "Si 3p": 0.21}}, "structure": {"origin_choice": 2, "cell": {"a": 4.107, "c": 9.921}, "sites": [["Y", "2c", 0.25, 0.25, 0.2517], ["Rh", "2a", 0.75, 0.25, 0], ["Pt", "2c", 0.25, 0.25, 0.6297], ["Si", "2b", 0.75, 0.25, 0.5], ["Si", "2c", 0.25, 0.25, 0.8736]], "relaxed_in": "r²SCAN", "starting_structure": "a guess, made by putting other elements into another crystal's structure, and relaxing or resizing it with learned potentials"}, "ground_state": {"method": "r²SCAN", "program": "our DFT code", "energy_above_hull_meV_per_atom": 0, "magnetic_order": "none"}, "notes_on_the_results": {"notes": ["Within 1.5 eV of the Fermi level the density of states, per eV and atom and averaged over about 0.1 eV, is highest (0.51) at +0.65 eV. Within 1.5 eV of the Fermi level it is lowest (0.27) at −0.20 eV."]}, "run_times": {"this_property": ["Our DFT code, r²SCAN single point with density of states (10 atoms, 324 k-points, 1,792-point k-mesh for the density of states): 13 s on 16 vCPUs (AMD EPYC)."]}}